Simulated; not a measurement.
{"material": "P3₁21 Te(10-10) on Pnma ThSe₂(101)", "family": "junctions of semiconductors and insulators", "design": {"substrate": "ThSe2", "film": "Te", "fit": 1}, "method": "One abrupt interface between two stoichiometric slabs in vacuum, at 0 K, with the film strained to the substrate. Indices are on the axes of each space group's standard setting. Each crystal was relaxed beforehand in r²SCAN+rVV10 in VASP. The learned potential PET-MAD ranked its faces and endings, and with D3 chose the arrangement, and but for magnetic metals and some other magnets set the film's thinning and inner displacements and each slab's far face, which DFT holds as they are. r²SCAN+rVV10 in our DFT code (PAW, 480 eV, dipole correction) relaxed up to 6 Å on each side of the interface, and the same atoms of each slab alone, for up to three pairs of endings. The values are those of the pair with the highest work of separation less the cost of its two cuts, which is the potential's less what the bare slabs gain in DFT. Band edges are those of the unstrained bulk crystals in HSE06, plus any spin–orbit shift from r²SCAN in VASP, lined up by the atoms' potentials in each slab's middle, and followed to the interface along any field there.", "check_against_measurements": {"summary": "The valence offsets were compared with published measurements on 103 pairs, whatever face was measured, and the conduction offsets on 40, many of them derived from measured gaps. They were 0.91 and 0.93 eV off (root mean square). Half of the valence offsets were within 0.38 eV, but 19 missed by over 1 eV, and the worst by 3.9 eV. Sorted afterwards, those with a face that is said to be made neutral by a partly filled plane, or with a warning of a field, did no better than predicting no change, and those with a gap of over 6 eV were about 1.2 eV off. The work and the dipole are unchecked. About a fifth of the library was added after this comparison: most of its magnets, ordered alloys and semimetals, every crystal of over 24 atoms, and those with Pr, Nd or a noble gas.", "properties": {"valence offset": {"bar": "missed, with a mean error in a change of 0.92 eV, against a bar of 0.35 and 1.76 for predicting no change", "least_change_taken_as_resolved": "0.95 eV"}, "conduction offset": {"bar": "missed, with a mean error in a change of 0.70 eV, against a bar of 0.35 and 1.42 for predicting no change", "least_change_taken_as_resolved": "0.95 eV"}}}, "warnings": ["Nothing tests how far the two crystals would react in time, or whether this interface could be grown. Other faces, endings or oxygen contents can give very different values."], "caution": "Some of these results are doubtful; see the notes after them.", "substrate": {"formula": "ThSe2", "space_group": "Pnma", "lattice_lengths_A": [7.611, 4.432, 9.085], "face": "(101)", "cells_in_the_ending": 1, "outer_planes_before_relaxing": "Se, ThSe at 1.9 Å, Se at 2.8 Å", "on_the_relaxed_bare_face": "each element's outermost atom lies at a depth of 0.0 Å for Se and 1.6 Å for Th", "hse06_gap_eV": 1.05, "r2scan_rvv10_gap_without_spin_orbit_coupling_eV": 0.93, "spin_orbit_coupling_included": true, "bare_ionisation_energy_eV": 6.41, "bare_electron_affinity_eV": 5.36}, "film": {"formula": "Te", "space_group": "P3_121", "lattice_lengths_A": [4.467, 4.467, 5.95], "face": "(10-10)", "cells_in_the_ending": 1, "outer_planes_before_relaxing": "Te, Te at 1.0 Å, Te at 2.1 Å", "note": "The lattice lengths are the unstrained crystal's, and the bare levels the strained film's.", "hse06_gap_eV": 0.41, "r2scan_rvv10_gap_without_spin_orbit_coupling_eV": 0.34, "spin_orbit_coupling_included": true, "bare_ionisation_energy_eV": 4.69, "bare_electron_affinity_eV": 4.28}, "fit": "2 cells of Te(10-10) on 1 of ThSe₂(101), with [1-210] along [010], in 52.5 Å² and 84 atoms; the film is strained by −0.4% and −0.8% in the plane and +0.8% along its normal", "values": {"valence_offset_eV": 1.17, "conduction_offset_eV": 0.53, "work_of_separation_J_per_m2": 0.33, "shortest_distance_across_A": 3.17, "interface_dipole_eV": -0.55, "alignment": "a broken gap (type III), with the lower conduction edge in ThSe₂ and the higher valence edge in Te"}, "standard_errors": {"valence_offset_eV": 0.2, "conduction_offset_eV": 0.2, "interface_dipole_eV": 0.2}, "definitions": {"valence_offset_eV": "The film's valence edge less the substrate's.", "conduction_offset_eV": "The film's conduction edge less the substrate's.", "work_of_separation_J_per_m2": "The energy to part the interface into two relaxed slabs, with the film still strained.", "shortest_distance_across_A": "The shortest distance between an atom of the substrate and one of the film.", "interface_dipole_eV": "How far joining raises the film's levels against the substrate's, from where a common vacuum level puts them.", "standard_errors": "Rough allowances for tied endings, a field in a slab, charge in r²SCAN's bands or a semimetal's gap on the k-mesh. They aren't statistical, and leave out the method's own error."}, "search": ["the learned potential PET-MAD, with D3's dispersion, relaxed 32 placings, and has a work of separation of 0.37 J/m² for this one", "ThSe₂ ends, before relaxing and in one cell of its face, in Se, ThSe at 1.9 Å, Se at 2.8 Å", "Te ends, before relaxing and in one cell of its face, in Te, Te at 1.0 Å, Te at 2.1 Å", "Te is chiral, and the search may have laid it in either hand"], "other_endings": [], "bonding": "shortest distance across 3.17 Å (Te–Se, the film's atom first); contacts within 1.17 times their covalent radii and 0.7 Å of both atoms' shortest: Te–Th 1.9 per nm² at 3.40 Å", "structure": {"cell_A": [[4.432, 0.0, 0.0], [0.0, 11.852, 0.0], [0.0, 0.0, 64.0]], "symbols": "Se Th Se Se Th Se Se Th Se Se Se Th Th Se Se Se Th Se Se Th Se Se Se Th Th Se Se Se Th Se Se Th Se Se Se Th Th Se Se Se Th Se Se Th Se Se Th Se Te Te Te Te Te Te Te Te Te Te Te Te Te Te Te Te Te Te Te Te Te Te Te Te Te Te Te Te Te Te Te Te Te Te Te Te", "substrate_atoms": 48, "positions_from_the_learned_potential_A": [[3.34, 11.62, 7.74], [1.12, 11.03, 9.42], [3.31, 8.66, 9.72], [3.33, 5.16, 10.38], [1.1, 7.09, 11.16], [3.33, 0.66, 11.12], [1.11, 9.93, 12.21], [3.32, 3.15, 12.62], [1.11, 4.93, 13.06], [3.32, 7.67, 13.58], [1.11, 1.45, 13.87], [3.32, 10.86, 13.89], [1.11, 6.66, 15.47], [3.32, 4.09, 15.49], [1.11, 9.74, 15.83], [3.32, 0.56, 16.39], [1.11, 2.42, 16.88], [3.32, 7.47, 17.21], [1.11, 5.12, 18.03], [3.32, 10.16, 18.36], [1.11, 0.17, 18.85], [3.32, 2.84, 19.41], [1.11, 8.49, 19.75], [3.32, 5.92, 19.78], [1.11, 1.77, 21.3], [3.32, 11.06, 21.33], [1.11, 4.85, 21.66], [3.32, 7.53, 22.23], [1.11, 9.39, 22.71], [3.32, 2.58, 23.05], [1.11, 0.23, 23.86], [3.32, 5.27, 24.2], [1.11, 7.13, 24.68], [3.32, 9.81, 25.25], [1.11, 3.6, 25.58], [3.32, 1.04, 25.61], [1.11, 8.71, 27.17], [3.32, 6.24, 27.19], [1.11, 0.05, 27.53], [3.33, 2.77, 28.02], [1.11, 4.55, 28.45], [3.33, 9.67, 28.85], [1.1, 7.09, 29.85], [3.36, 0.63, 29.95], [1.14, 2.55, 30.75], [1.13, 10.87, 31.44], [3.32, 8.51, 31.57], [1.08, 7.42, 33.07], [1.84, 8.01, 56.26], [0.15, 6.0, 55.34], [1.9, 4.03, 54.22], [4.12, 7.88, 52.3], [2.37, 5.88, 51.28], [4.15, 3.9, 50.25], [1.94, 7.85, 48.41], [0.15, 5.88, 47.39], [1.93, 3.9, 46.35], [4.15, 7.85, 44.51], [2.37, 5.88, 43.49], [4.15, 3.9, 42.45], [1.94, 7.85, 40.62], [0.15, 5.88, 39.59], [1.94, 3.87, 38.53], [4.08, 7.67, 36.75], [2.36, 5.67, 35.76], [4.02, 3.73, 34.67], [1.84, 2.09, 56.26], [0.15, 0.08, 55.34], [1.9, 9.96, 54.22], [4.12, 1.95, 52.3], [2.37, 11.8, 51.28], [4.15, 9.83, 50.25], [1.94, 1.92, 48.41], [0.15, 11.8, 47.39], [1.93, 9.83, 46.35], [4.15, 1.92, 44.51], [2.37, 11.8, 43.49], [4.15, 9.83, 42.45], [1.94, 1.92, 40.62], [0.15, 11.8, 39.59], [1.91, 9.82, 38.53], [4.03, 1.8, 36.71], [2.3, 11.72, 35.6], [4.09, 9.68, 34.62]], "relaxed_positions_A": [[3.34, 11.62, 7.74], [1.12, 11.03, 9.42], [3.31, 8.66, 9.72], [3.33, 5.16, 10.38], [1.1, 7.09, 11.16], [3.33, 0.66, 11.12], [1.11, 9.93, 12.21], [3.32, 3.15, 12.62], [1.11, 4.93, 13.06], [3.32, 7.67, 13.58], [1.11, 1.45, 13.87], [3.32, 10.86, 13.89], [1.11, 6.66, 15.47], [3.32, 4.09, 15.49], [1.11, 9.74, 15.83], [3.32, 0.56, 16.39], [1.11, 2.42, 16.88], [3.32, 7.47, 17.21], [1.11, 5.12, 18.03], [3.32, 10.16, 18.36], [1.11, 0.17, 18.85], [3.32, 2.84, 19.41], [1.11, 8.49, 19.75], [3.32, 5.92, 19.78], [1.11, 1.77, 21.3], [3.32, 11.06, 21.33], [1.11, 4.85, 21.66], [3.32, 7.53, 22.23], [1.11, 9.39, 22.71], [3.32, 2.58, 23.05], [1.11, 0.23, 23.86], [3.32, 5.27, 24.2], [1.11, 7.13, 24.68], [3.32, 9.81, 25.25], [1.11, 3.6, 25.58], [3.32, 1.04, 25.61], [1.11, 8.69, 27.2], [3.32, 6.21, 27.17], [1.11, 0.02, 27.52], [3.33, 2.72, 28.04], [1.11, 4.52, 28.45], [3.32, 9.62, 28.88], [1.09, 7.05, 29.82], [3.35, 0.57, 29.97], [1.12, 2.5, 30.68], [1.13, 10.83, 31.42], [3.27, 8.45, 31.6], [1.05, 7.38, 33.04], [1.81, 8.0, 56.21], [0.13, 5.99, 55.29], [1.87, 4.02, 54.17], [4.1, 7.86, 52.25], [2.34, 5.86, 51.24], [4.12, 3.89, 50.2], [1.91, 7.83, 48.36], [0.13, 5.86, 47.34], [1.9, 3.89, 46.3], [4.12, 7.83, 44.47], [2.34, 5.86, 43.44], [4.12, 3.89, 42.41], [1.91, 7.83, 40.57], [0.13, 5.86, 39.55], [1.92, 3.86, 38.49], [4.09, 7.69, 36.77], [2.36, 5.72, 35.77], [4.06, 3.78, 34.68], [1.81, 2.07, 56.21], [0.13, 0.06, 55.29], [1.87, 9.94, 54.17], [4.1, 1.93, 52.25], [2.34, 11.79, 51.24], [4.12, 9.81, 50.2], [1.91, 1.9, 48.36], [0.13, 11.79, 47.34], [1.9, 9.81, 46.3], [4.12, 1.9, 44.47], [2.34, 11.79, 43.44], [4.12, 9.81, 42.41], [1.91, 1.9, 40.57], [0.13, 11.79, 39.55], [1.89, 9.81, 38.5], [4.07, 1.83, 36.7], [2.33, 11.75, 35.6], [4.07, 9.72, 34.65]], "largest_force_eV_per_A": 0.046}, "notes_on_the_results": {"warnings": ["In r²SCAN's narrower gaps the two crystals' bands overlap, so charge that passes between them may make the offsets too small."]}, "run_times": ["structure search with the learned potential PET-MAD and D3 (84 atoms): 117 s on 16 vCPUs (AMD EPYC).", "r²SCAN+rVV10 potentials and edges of a bulk crystal in our DFT code, 2 runs (3 to 12 atoms): 4 to 7 s each on 16 vCPUs (AMD EPYC).", "HSE06 band edges of a bulk crystal in our DFT code, 2 runs (3 to 12 atoms): 7 to 12 s each on 16 vCPUs (AMD EPYC).", "r²SCAN+rVV10 relaxation of a slab in our DFT code, 3 runs (36 to 84 atoms): 50 to 308 s each on 16 vCPUs (AMD EPYC, Intel Xeon).", "r²SCAN+rVV10 single point of a slab in our DFT code, 3 runs (36 to 84 atoms): 29 to 178 s each on 16 vCPUs (AMD EPYC, Intel Xeon)."]}